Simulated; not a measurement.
{"film": "amorphous In–Zn oxide (In:Zn = 1:3)", "defect": "an added H₂ molecule", "series": "H₂ molecules in amorphous In–Zn oxide (In:Zn = 1:3), from site to site", "method": "Plane-wave PAW DFT in our DFT code, at the one k-point (¼, ¼, ¼) and at the film's own fixed lattice. r²SCAN found the structures, with the middle of a smooth cutoff at 330 eV in the searches and then at 540 eV. HSE06, DD-PBE0 and HISS are single points at those structures, at 510 eV. DD-PBE0 has 1/ε∞ = 0.252 of exact exchange, by the film's calculated ε∞, and HISS is a double range-separated hybrid. An even number of electrons was relaxed without spin, and then tested for a lower magnetic state in r²SCAN, but in the hybrids only at saddles with a narrow gap. \"HSE06, relaxed\" is no single point, but has each structure converged again in HSE06. At each charge DFT relaxed starting structures about the site, and for a full shell that stayed there a learned potential proposed more. The lowest form at the site was taken, which needn't be the lowest in the cell. Where hops were searched, it then settled, step by step, into any lower minimum that it reaches with its electrons kept, either over less than 0.2 eV or, if that minimum is no hop away, by a way no higher than its lowest hop. Values are for the settled form unless they say otherwise. Only intact H₂ was searched, and a split pair may lie lower. Its turning is treated as a harmonic vibration, which is crude in a wide void. A hop moves an O or H by over 1.5 Å to another site, or changes what an H is bonded to. It keeps any trapped electrons at every minimum and saddle on its way, and in r²SCAN has a barrier back of at least 0.15 eV. Its barrier is r²SCAN's highest saddle over the start, with no zero-point energy or correction for images. Where it has several, those within 0.1 eV of that one were tested too, and some lower ones, as where its prefactor is large. Its rate adds the waiting time over any of them that lengthens the wait by a quarter or more in some method. An untested one may still be the slowest. A rate is along that one way, and counts no time in any minimum but the start. A hop's end may fall further. A single hop may be undone, so these aren't the activation energies of diffusion. Climbing-image nudged elastic bands (NEBs) ran towards the likeliest neighbouring minima. A saddle was sought at each hump, and any that converged was relaxed down both sides, until saddles, or NEBs with no hump, joined the two ends, or a few rounds had run. The lowest hops found are given, with each sort of end in turn. Rates are from harmonic transition-state theory with quantum modes and no thermal expansion, times Skodje and Truhlar's tunnelling factor for a parabolic barrier. A prefactor is one saddle's rate divided by exp(−barrier/kT), so it includes the zero-point energy, which the barrier leaves out. Every method's rate has r²SCAN's prefactor, in which any other mode within 15 cm⁻¹ of zero counts as 15. The modes are the whole cell's, at the lower cutoff. Structures and charges are r²SCAN's. In, Ga and Zn count as bonded to O within 2.65, 2.35 and 2.5 Å, and to H within 2.45, 2.2 and 2.25. A bond to O is broken or made if it passes that by 0.15 Å on both sides. Coordinates are in Å from the O, the vacant site, the H or the middle of two H.", "film's_making": "The film is modelled by 7 cubic, periodic and stoichiometric cells of 153 atoms, with no surface and no hydrogen of their own. A learned potential cooled each from a melt, at 30 K/ps from 1,900 to 700 K, at no pressure. Most compositions were cooled more slowly, but those like this one then tend to crystallise. 3 more of this film's cells were dropped for beginning to crystallise. r²SCAN relaxed the cells to zero pressure, though a cube keeps a shear stress of about 1 GPa, and aged them: it put a vacancy (neutral, and +2) or a proton at each O, or a hydride beside each metal atom, relaxed, undid that and relaxed again, and kept any form that was over 0.04 eV lower with no O–O or metal–metal bond. A wider search can still find lower ones. A sputtered or ALD film isn't made so, and its structure may differ.", "known_errors": "At 34 sites r²SCAN's search was repeated with twice the effort and another seed. Of their 50 lowest barriers, 37 stayed within 0.05 eV. The rest moved by a median of 24%, and three several-fold, mostly as the defect began in another form. At the full cutoff and with opposite finite differences, 12 hops' r²SCAN prefactors moved by 0.08 of a decade (root mean square; 20%), but the harmonic approximation itself wasn't tested. Converged again in cells eight times as large, in r²SCAN at the lower cutoff, 61 barriers moved by 0.10 eV (root mean square; 12% of their mean), and most where the defect rearranges the film widely. Nine more had saddles whose filled level lay over r²SCAN's conduction edge or within 0.3 eV of it, and at least four of those ionised. Even with their electrons kept at the defect, the nine fell by 25% on average (17% in HSE06 at those structures), and two by over 75%. At the same structures, 31 r²SCAN barriers differed in VASP by 0.05 eV (root mean square; 6%). Against the RPA at the same structures, 36 barriers of defects with H were on average 12% lower in r²SCAN, and 7 to 8% in HSE06 and DD-PBE0, while HISS's scattered by 12%. For 24 of bare vacancies, the root mean square difference was 5% in HSE06 and DD-PBE0, 10% in r²SCAN and 14% in HISS.", "lab_check": "We found no measured barrier or rate that is known to be this defect's, so these values are unchecked. Models of films' anneals and transistors' drift that were built on like calculations have missed their tests against measurements.", "cell": {"atoms": "In18 Zn54 O81", "side_Å": 12.39, "film's_density_g/cm³": 6.03}, "site": "cell 3, site 72, an O that was chosen beside its cell's widest void", "charges": [{"charge": "0", "start": {"hydrogen_is": "H₂", "hydrogen": [{"nearest_O_Å": 2.129, "other_H_Å": 0.753, "Bader_charge_e": 0.04}, {"nearest_O_Å": 2.295, "other_H_Å": 0.753, "Bader_charge_e": -0.06}]}, "search": "33 relaxations at neighbouring places, 29 NEBs and 40 saddles", "hops": [{"hop": "from H₂ to one H on metal and a hydroxyl", "saddles_on_the_way": 1, "H_moves_Å": [1.22, 2.45], "film's_change": {"furthest_move": "O by 1.57 Å", "move_over_0.5_Å": "3 O", "bonds_broken": "1 Zn–O", "bonds_made": "1 Zn–O"}, "saddle": {"its_unstable_mode_moves_most": "H", "hydrogen": [{"nearest_O_Å": 1.499, "other_H_Å": 0.826, "Bader_charge_e": 0.28}, {"nearest_O_Å": 2.296, "its_metals": "In at 2.07 Å (5 O)", "other_H_Å": 0.826, "Bader_charge_e": -0.3}], "atoms_within_3.5_Å_of_the_moving_H_xyz": "H 0.00 0.00 0.00; H -0.12 -0.82 0.00; O -0.27 1.47 0.05; Zn -1.68 0.92 1.35; Zn -0.95 1.74 -1.70; In 1.17 -2.36 0.47; O 2.73 -1.04 0.10; Zn 1.05 2.85 0.34; O 0.69 -2.45 -1.73; O -2.87 -0.58 0.99; O -0.69 0.47 3.00; O -1.53 0.15 -2.76; Zn 2.93 0.54 -1.07; O -0.49 -2.68 1.73; O 1.98 0.32 -2.75; In -1.22 -1.99 -2.53; Zn 2.88 -0.41 1.93", "imaginary_wavenumber_cm⁻¹": 257}, "end": {"hydrogen_is": "one H on metal and a hydroxyl", "hydrogen": [{"nearest_O_Å": 0.98, "next_O_Å": 2.85, "between_those_O_Å": 3.1, "nearest_O's_metals": "Zn at 1.96 Å (4 O), Zn at 2.06 Å (4 O), Zn at 2.11 Å (4 O)", "other_H_Å": 1.583, "Bader_charge_e": 0.57}, {"nearest_O_Å": 2.463, "its_metals": "Zn at 1.75 Å (4 O), In at 2.05 Å (5 O)", "other_H_Å": 1.583, "Bader_charge_e": -0.47}]}, "end_over_the_start_eV": {"r²SCAN": -0.39, "HSE06": -0.5, "DD-PBE0": -0.5, "HISS": -0.44, "HSE06, relaxed": -0.49}, "barrier_eV": {"r²SCAN": 0.24, "HSE06": 0.23, "DD-PBE0": 0.24, "HISS": 0.3, "HSE06, relaxed": 0.24}, "barrier's_range_across_methods": {"eV": 0.07, "percent_of_their_mean": 26}, "zero-point_change_eV": -0.04, "rates": {"100 °C": {"prefactor_THz": 16.0, "log10_of_the_rate_per_second": {"r²SCAN": 9.9, "HSE06": 10.0, "DD-PBE0": 10.0, "HISS": 9.2, "HSE06, relaxed": 10.0}, "range_in_decades": 0.9, "H's_rate_over_D's": 1.6}, "250 °C": {"prefactor_THz": 12.0, "log10_of_the_rate_per_second": {"r²SCAN": 10.7, "HSE06": 10.8, "DD-PBE0": 10.7, "HISS": 10.2, "HSE06, relaxed": 10.7}, "range_in_decades": 0.6, "H's_rate_over_D's": 1.6}, "400 °C": {"prefactor_THz": 9.4, "log10_of_the_rate_per_second": {"r²SCAN": 11.1, "HSE06": 11.2, "DD-PBE0": 11.2, "HISS": 10.7, "HSE06, relaxed": 11.2}, "range_in_decades": 0.5, "H's_rate_over_D's": 1.5}}}, {"hop": "from H₂ to one H on metal and a hydroxyl", "saddles_on_the_way": 1, "H_moves_Å": [4.19, 3.56], "film's_change": {"furthest_move": "Zn by 0.36 Å", "bonds_broken": "1 Zn–O"}, "saddle": {"its_unstable_mode_moves_most": "H", "hydrogen": [{"nearest_O_Å": 2.293, "its_metals": "Zn at 1.85 Å (4 O)", "other_H_Å": 0.774, "Bader_charge_e": -0.16}, {"nearest_O_Å": 1.76, "its_metals": "Zn at 2.24 Å (4 O)", "other_H_Å": 0.774, "Bader_charge_e": 0.15}], "atoms_within_3.5_Å_of_the_moving_H_xyz": "H 0.00 0.00 0.00; H 0.23 -0.40 -0.62; Zn -1.78 0.48 -0.17; O -1.32 0.78 1.71; Zn 2.18 -0.88 0.46; Zn 0.46 1.56 1.80; O 1.56 -1.29 -1.35; O -1.14 2.17 -1.04; O 2.15 0.86 1.36; O 1.04 -1.77 1.80; O -2.24 -1.21 -1.26; Zn 0.46 2.32 -2.02", "imaginary_wavenumber_cm⁻¹": 237}, "end": {"hydrogen_is": "one H on metal and a hydroxyl", "hydrogen": [{"nearest_O_Å": 2.493, "its_metals": "Zn at 1.87 Å (4 O), Zn at 1.87 Å (4 O)", "other_H_Å": 1.728, "Bader_charge_e": -0.48}, {"nearest_O_Å": 0.975, "next_O_Å": 2.82, "between_those_O_Å": 3.65, "nearest_O's_metals": "Zn at 2.01 Å (4 O), Zn at 2.04 Å (4 O), Zn at 2.09 Å (4 O)", "other_H_Å": 1.728, "Bader_charge_e": 0.56}]}, "end_over_the_start_eV": {"r²SCAN": -0.17, "HSE06": -0.24, "DD-PBE0": -0.24, "HISS": -0.19}, "barrier_eV": {"r²SCAN": 0.36, "HSE06": 0.36, "DD-PBE0": 0.37, "HISS": 0.38, "HSE06, relaxed": 0.37}, "barrier's_range_across_methods": {"eV": 0.02, "percent_of_their_mean": 6}, "zero-point_change_eV": 0.0, "rates": {"100 °C": {"prefactor_THz": 3.6, "log10_of_the_rate_per_second": {"r²SCAN": 7.7, "HSE06": 7.7, "DD-PBE0": 7.6, "HISS": 7.4, "HSE06, relaxed": 7.6}, "range_in_decades": 0.3, "H's_rate_over_D's": 1.5}, "250 °C": {"prefactor_THz": 3.5, "log10_of_the_rate_per_second": {"r²SCAN": 9.1, "HSE06": 9.1, "DD-PBE0": 9.0, "HISS": 8.9, "HSE06, relaxed": 9.0}, "range_in_decades": 0.2, "H's_rate_over_D's": 1.5}, "400 °C": {"prefactor_THz": 3.4, "log10_of_the_rate_per_second": {"r²SCAN": 9.8, "HSE06": 9.8, "DD-PBE0": 9.8, "HISS": 9.7, "HSE06, relaxed": 9.8}, "range_in_decades": 0.2, "H's_rate_over_D's": 1.5}}, "notes": ["At the end, relaxing in HSE06 led to another structure, with a move of 0.5 Å, so that has no value."]}, {"hop": "H₂ moves to another place", "saddles_on_the_way": 2, "H_moves_Å": [3.76, 4.59], "film's_change": {"furthest_move": "O by 0.16 Å"}, "saddle": {"its_unstable_mode_moves_most": "H", "hydrogen": [{"nearest_O_Å": 2.263, "its_metals": "Zn at 2.23 Å (4 O)", "other_H_Å": 0.75, "Bader_charge_e": 0.01}, {"nearest_O_Å": 2.389, "its_metals": "Zn at 2.13 Å (4 O)", "other_H_Å": 0.75, "Bader_charge_e": -0.02}], "atoms_within_3.5_Å_of_the_moving_H_xyz": "H 0.00 0.00 0.00; H -0.44 -0.22 -0.57; Zn -2.10 0.31 0.65; O 1.47 -1.65 -0.48; Zn 0.13 2.19 -1.16; Zn 1.84 -1.11 1.31; O -1.50 2.04 -0.19; Zn 1.94 -0.49 -1.89; O 1.81 0.65 2.15; O -2.54 -1.39 -0.42; Zn 0.14 1.33 2.63; O -1.59 0.49 2.48; O 1.84 2.55 -0.27; O 1.31 1.37 -2.62; O 0.69 -1.95 2.65; Zn 0.56 -3.18 -1.05; Zn -2.06 -1.44 -2.42", "imaginary_wavenumber_cm⁻¹": 480}, "end": {"hydrogen_is": "H₂", "hydrogen": [{"nearest_O_Å": 1.904, "other_H_Å": 0.768, "Bader_charge_e": 0.09}, {"nearest_O_Å": 2.485, "its_metals": "Zn at 2.11 Å (4 O)", "other_H_Å": 0.768, "Bader_charge_e": -0.12}]}, "end_over_the_start_eV": {"r²SCAN": 0.12, "HSE06": 0.11, "DD-PBE0": 0.11, "HISS": 0.11, "HSE06, relaxed": 0.11}, "barrier_eV": {"r²SCAN": 0.5, "HSE06": 0.51, "DD-PBE0": 0.51, "HISS": 0.52, "HSE06, relaxed": 0.51}, "barrier's_range_across_methods": {"eV": 0.02, "percent_of_their_mean": 4}, "zero-point_change_eV": -0.05, "other_saddles_that_slow_it": [{"over_r²SCAN's_highest_eV": {"r²SCAN": -0.14, "HSE06": -0.14, "DD-PBE0": -0.14, "HISS": -0.13}, "imaginary_wavenumber_cm⁻¹": 237, "zero-point_change_eV": 0.0, "prefactor_THz": {"100 °C": 3.6, "250 °C": 3.5, "400 °C": 3.4}}], "rates": {"100 °C": {"prefactor_THz": 180.0, "log10_of_the_rate_per_second": {"r²SCAN": 7.3, "HSE06": 7.2, "DD-PBE0": 7.2, "HISS": 7.0, "HSE06, relaxed": 7.2}, "range_in_decades": 0.3, "H's_rate_over_D's": 1.6}, "250 °C": {"prefactor_THz": 150.0, "log10_of_the_rate_per_second": {"r²SCAN": 8.9, "HSE06": 8.9, "DD-PBE0": 8.8, "HISS": 8.7, "HSE06, relaxed": 8.8}, "range_in_decades": 0.2, "H's_rate_over_D's": 1.5}, "400 °C": {"prefactor_THz": 140.0, "log10_of_the_rate_per_second": {"r²SCAN": 9.7, "HSE06": 9.7, "DD-PBE0": 9.7, "HISS": 9.6, "HSE06, relaxed": 9.7}, "range_in_decades": 0.2, "H's_rate_over_D's": 1.5}}, "notes": ["Its rates, and H's over D's (in r²SCAN), count the other saddle given too, while the barrier and the prefactor beside them are those of r²SCAN's highest alone. A height over it is from single points at both saddles, as the search left them, with spin tested only at a narrow gap. Relaxed HSE06 takes HSE06's."]}]}], "note_on_the_runs": "A run of rough relaxations has up to four, with the time of all and the steps of the longest.", "run_times": ["rough r²SCAN relaxations of a search, in our DFT code, 9 runs (155 atoms): 102 to 530 s each on 8 vCPUs (AMD EPYC).", "rough r²SCAN bands, with their saddles and descents, in our DFT code, 29 runs (155 atoms): 170 to 2,610 s each on 8 vCPUs (AMD EPYC).", "r²SCAN saddle search and single point, in our DFT code, 3 runs (155 atoms): 154 to 223 s each on 8 vCPUs (AMD EPYC).", "single points in HSE06, DD-PBE0, HISS, with the search for lower states, in our DFT code, 6 runs (155 atoms): 33 to 41 s each on one H200.", "HSE06 saddle search and single point, in our DFT code, 3 runs (155 atoms): 22 to 27 s each on one H200.", "r²SCAN relaxation and single point, in our DFT code, 3 runs (155 atoms): 116 to 204 s each on 8 vCPUs (AMD EPYC).", "HSE06 relaxation and single point, in our DFT code, 3 runs (155 atoms): 19 to 34 s each on one H200.", "the whole cell's rough r²SCAN force constants, by finite differences, in our DFT code, 4 runs (155 atoms): 138 to 142 s each on one H200.", "single points in r²SCAN, HSE06, DD-PBE0, HISS, with the search for lower states, in our DFT code, 2 runs (155 atoms): 40 to 42 s each on one H100."]}